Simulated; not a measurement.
{"material": "Fm-3m Ir(110) on Pnma SrIn₂O₄(001)", "family": "metals on semiconductors and insulators", "design": {"substrate": "SrIn2O4", "film": "Ir", "fit": 1}, "method": "One abrupt interface between two stoichiometric slabs in vacuum, at 0 K, with the film strained to the substrate. Indices are on the axes of each space group's standard setting. Each crystal was relaxed beforehand in r²SCAN+rVV10 in VASP. The learned potential PET-MAD ranked its faces and endings, and with D3 chose the arrangement, and but for magnetic metals and some other magnets set the film's thinning and inner displacements and each slab's far face, which DFT holds as they are. r²SCAN+rVV10 in our DFT code (PAW, 480 eV, dipole correction) relaxed up to 6 Å on each side of the interface, and the same atoms of each slab alone, for up to three pairs of endings. The values are those of the pair with the highest work of separation less the cost of its two cuts, which is the potential's less what the bare slabs gain in DFT. Band edges are those of the unstrained bulk crystals in HSE06, plus any spin–orbit shift from r²SCAN in VASP, lined up by the atoms' potentials in each slab's middle, and followed to the interface along any field there.", "check_against_measurements": {"summary": "The barriers were compared with published measurements on 249 pairs, whatever face was measured and with a pair's two barriers related by its measured gap, and were 0.45 eV off for electrons and 0.53 for holes (root mean square), with the largest misses on wide gaps. Their differences between two substrates under one metal beat predicting none, though for electrons only narrowly without the gaps of over 5 eV, but those between two metals on one substrate didn't: they were 0.44 eV off against 0.38, though 70% of those measured at 0.2 eV or more had the right sign. The works were compared with those of 62 pairs, mostly from liquid drops on ceramics or glass and then raised by 28% (the median by which the solid metals' calculated surface energies exceed their liquids' measured surface tensions), and were 0.76 J/m² too high on average, most of all on nitrides, SiC and diamond, and their differences were worse than predicting none (1.04 against 0.54 J/m²). The dipole is unchecked. Where two metals' barriers were calculated to differ by 0.65 eV or more, the measured difference was typically a third of that, so a ranking of metals is the calculation's, and may not hold in real contacts. The 25 electron barriers that were calculated at 0.6 eV or less, with 1.5 eV or more for holes, were 0.5 eV too low on average. About a fifth of the library was added after this comparison: most of its magnets, ordered alloys and semimetals, every crystal of over 24 atoms, and those with Pr, Nd or a noble gas. Eleven electron barriers with those metals, seven of them Cr's, were then 0.77 eV off, or 0.43 without Cr on BN, which was 2.2 eV too low. Three more were stopped unfinished.", "properties": {"electron barrier": {"bar": "missed, with an error in a change of substrate of 0.63 eV, against a bar of 0.40 and 1.31 for predicting no change", "least_change_taken_as_resolved": "0.65 eV"}, "hole barrier": {"bar": "missed, with an error in a change of substrate of 0.80 eV, against a bar of 0.40 and 1.71 for predicting no change", "least_change_taken_as_resolved": "0.8 eV"}}, "failed": {"a barrier's change between two metals on one substrate": "an error of 0.44 eV, against a bar of 0.40 and 0.38 for predicting no change", "work of separation": "an error in a change of 1.04 J/m², against a bar of 0.45 and 0.54 for predicting no change"}}, "known_limit": "Against measurements of liquid metals on crystals with a gap, this method's works of separation did worse than predicting no change. They are those of ideal, clean faces, and can be many times the measured ones, above all on diamond, SiC and nitrides.", "warnings": ["Only those faces of SrIn₂O₄ that have small cells were tried, so it may have one of lower energy.", "Nothing tests how far the two crystals would react in time, or whether this interface could be grown. Other faces, endings or oxygen contents can give very different values."], "substrate": {"formula": "SrIn2O4", "space_group": "Pnma", "lattice_lengths_A": [9.829, 3.275, 11.516], "face": "(001)", "cells_in_the_ending": 1, "outer_planes_before_relaxing": "O, SrO at 0.7 Å, In₂ at 1.3 Å, O at 1.6 Å", "on_the_relaxed_bare_face": "each element's outermost atom lies at a depth of 0.0 Å for O, 0.7 Å for Sr and 1.0 Å for In", "hse06_gap_eV": 3.49, "r2scan_rvv10_gap_without_spin_orbit_coupling_eV": 2.58, "spin_orbit_coupling_included": true, "bare_ionisation_energy_eV": 6.8, "bare_electron_affinity_eV": 3.31}, "film": {"formula": "Ir", "space_group": "Fm-3m", "lattice_lengths_A": [3.833, 3.833, 3.833], "face": "(110)", "cells_in_the_ending": 1, "outer_planes_before_relaxing": "Ir, Ir at 1.4 Å, Ir at 2.7 Å", "note": "The lattice lengths are the unstrained crystal's, and the bare levels the strained film's.", "bare_work_function_eV": 4.98}, "fit": "6 cells of Ir(110) on 2 of SrIn₂O₄(001), with [1-1-1] along [010], in 64.4 Å² and 166 atoms; the film is strained by +4.7% and −1.3% in the plane and −0.6% along its normal", "values": {"electron_barrier_eV": 0.44, "hole_barrier_eV": 3.05, "work_of_separation_J_per_m2": 2.1, "shortest_distance_across_A": 1.97, "interface_dipole_eV": 1.23}, "standard_errors": {}, "definitions": {"electron_barrier_eV": "The substrate's conduction edge less the Fermi level.", "hole_barrier_eV": "The Fermi level less the substrate's valence edge.", "work_of_separation_J_per_m2": "The energy to part the interface into two relaxed slabs, with the film still strained.", "shortest_distance_across_A": "The shortest distance between an atom of the substrate and one of the film.", "interface_dipole_eV": "How far joining raises the film's levels against the substrate's, from where a common vacuum level puts them."}, "search": ["the learned potential PET-MAD, with D3's dispersion, relaxed 32 placings, and has a work of separation of 1.96 J/m² for this one", "SrIn₂O₄ ends, before relaxing and in one cell of its face, in O, SrO at 0.7 Å, In₂ at 1.3 Å, O at 1.6 Å"], "other_endings": [], "bonding": "shortest distance across 1.97 Å (Ir–O, the film's atom first); contacts within 1.17 times their covalent radii and 0.7 Å of both atoms' shortest: Ir–O 6.2 per nm² at 1.97–2.40 Å, Ir–In 3.1 per nm² at 2.82–2.83 Å, Ir–Sr 6.2 per nm² at 3.07–3.66 Å", "structure": {"cell_A": [[6.55, 0.0, 0.0], [0.0, 9.829, 0.0], [0.0, 0.0, 48.0]], "symbols": "O O Sr In In O O O O In In Sr O O O O Sr In In O O O O In In Sr O O O O Sr In In O O O O In In Sr O O O O Sr In In O O O O In In Sr O O O O Sr In In O O O O In In Sr O O O O Sr In In O O O O In In Sr O O O O Sr In In O O O O In In Sr O O O O Sr In In O O O O In In Sr O O Ir Ir Ir Ir Ir Ir Ir Ir Ir Ir Ir Ir Ir Ir Ir Ir Ir Ir Ir Ir Ir Ir Ir Ir Ir Ir Ir Ir Ir Ir Ir Ir Ir Ir Ir Ir Ir Ir Ir Ir Ir Ir Ir Ir Ir Ir Ir Ir Ir Ir Ir Ir Ir Ir", "substrate_atoms": 112, "positions_from_the_learned_potential_A": [[0.82, 9.71, 6.9], [2.46, 2.83, 7.5], [0.82, 7.48, 7.64], [0.82, 4.0, 8.01], [2.46, 0.72, 7.88], [2.45, 5.59, 8.1], [2.46, 8.48, 9.11], [0.82, 1.16, 9.49], [0.82, 4.18, 10.11], [0.82, 9.05, 10.48], [2.46, 5.62, 10.48], [2.46, 2.37, 10.95], [0.82, 6.92, 11.12], [2.46, 9.59, 11.76], [2.46, 4.69, 12.47], [0.82, 2.03, 13.05], [2.46, 7.31, 13.22], [2.46, 0.69, 13.69], [0.82, 4.12, 13.75], [0.82, 9.04, 14.11], [0.82, 6.11, 14.73], [2.46, 3.72, 15.21], [2.46, 0.79, 15.83], [2.46, 5.71, 16.2], [0.82, 9.14, 16.25], [0.82, 2.51, 16.73], [2.46, 7.8, 16.9], [0.82, 5.13, 17.48], [0.82, 0.22, 18.23], [2.46, 2.88, 18.81], [0.82, 7.43, 18.97], [0.82, 4.23, 19.45], [2.46, 0.8, 19.51], [2.46, 5.71, 19.87], [2.46, 8.64, 20.49], [0.82, 1.19, 20.97], [0.82, 4.12, 21.59], [0.82, 9.03, 21.96], [2.46, 5.6, 22.01], [2.46, 2.4, 22.49], [0.82, 6.95, 22.66], [2.46, 9.61, 23.24], [2.46, 4.7, 23.96], [0.82, 2.02, 24.6], [2.44, 7.35, 24.71], [2.43, 0.66, 25.24], [0.82, 4.13, 25.2], [0.81, 9.05, 25.75], [0.83, 6.12, 26.2], [2.46, 3.72, 26.64], [2.45, 0.74, 27.44], [2.53, 5.68, 27.66], [0.78, 9.16, 28.02], [0.79, 2.6, 28.13], [2.43, 7.7, 28.41], [0.87, 4.97, 28.74], [4.09, 9.71, 6.9], [5.73, 2.83, 7.5], [4.09, 7.48, 7.64], [4.09, 4.0, 8.01], [5.73, 0.72, 7.88], [5.73, 5.59, 8.1], [5.73, 8.48, 9.11], [4.09, 1.16, 9.49], [4.09, 4.18, 10.11], [4.09, 9.05, 10.48], [5.73, 5.62, 10.48], [5.73, 2.37, 10.95], [4.09, 6.92, 11.12], [5.73, 9.59, 11.76], [5.73, 4.69, 12.47], [4.09, 2.03, 13.05], [5.73, 7.31, 13.22], [5.73, 0.69, 13.69], [4.09, 4.12, 13.75], [4.09, 9.04, 14.11], [4.09, 6.11, 14.73], [5.73, 3.72, 15.21], [5.73, 0.79, 15.83], [5.73, 5.71, 16.2], [4.09, 9.14, 16.25], [4.09, 2.51, 16.73], [5.73, 7.8, 16.9], [4.09, 5.13, 17.48], [4.09, 0.22, 18.23], [5.73, 2.88, 18.81], [4.09, 7.43, 18.97], [4.09, 4.23, 19.45], [5.73, 0.8, 19.51], [5.73, 5.71, 19.87], [5.73, 8.64, 20.49], [4.09, 1.19, 20.97], [4.09, 4.12, 21.59], [4.09, 9.03, 21.96], [5.73, 5.6, 22.01], [5.73, 2.4, 22.49], [4.09, 6.95, 22.66], [5.73, 9.61, 23.24], [5.74, 4.7, 23.96], [4.09, 2.01, 24.63], [5.74, 7.35, 24.7], [5.74, 0.66, 25.24], [4.11, 4.13, 25.19], [4.08, 9.04, 25.67], [4.1, 6.12, 26.22], [5.75, 3.74, 26.62], [5.71, 0.77, 27.42], [5.76, 5.77, 27.63], [4.05, 9.08, 27.82], [4.09, 2.49, 27.96], [5.67, 7.81, 28.4], [4.24, 4.84, 28.81], [4.9, 3.91, 41.1], [0.54, 3.09, 39.94], [4.9, 3.91, 38.54], [0.53, 3.09, 37.17], [4.9, 3.91, 35.86], [0.52, 3.1, 34.52], [4.88, 3.92, 33.15], [0.48, 3.09, 31.75], [4.84, 3.94, 30.56], [4.9, 8.82, 41.1], [0.54, 8.01, 39.94], [4.9, 8.83, 38.54], [0.53, 8.01, 37.17], [4.9, 8.83, 35.86], [0.54, 8.0, 34.52], [4.93, 8.82, 33.1], [0.56, 7.96, 31.78], [4.96, 8.78, 30.47], [0.54, 5.54, 41.1], [2.72, 4.73, 39.94], [0.54, 5.55, 38.54], [2.72, 4.73, 37.17], [0.54, 5.55, 35.86], [2.71, 4.73, 34.54], [0.53, 5.53, 33.17], [2.69, 4.74, 31.83], [0.53, 5.59, 30.6], [0.54, 0.63, 41.1], [2.72, 9.64, 39.94], [0.54, 0.64, 38.54], [2.72, 9.64, 37.17], [0.54, 0.64, 35.86], [2.73, 9.64, 34.5], [0.55, 0.63, 33.2], [2.75, 9.61, 31.73], [0.57, 0.59, 30.56], [2.72, 7.18, 41.1], [4.9, 6.37, 39.94], [2.72, 7.19, 38.54], [4.9, 6.37, 37.17], [2.72, 7.19, 35.86], [4.9, 6.37, 34.53], [2.73, 7.18, 33.13], [4.91, 6.39, 31.79], [2.74, 7.2, 30.53], [2.72, 2.27, 41.1], [4.9, 1.45, 39.94], [2.72, 2.28, 38.54], [4.9, 1.45, 37.17], [2.72, 2.27, 35.86], [4.91, 1.45, 34.51], [2.72, 2.28, 33.22], [4.92, 1.45, 31.7], [2.66, 2.2, 30.67]], "relaxed_positions_A": [[0.82, 9.71, 6.9], [2.46, 2.83, 7.5], [0.82, 7.48, 7.64], [0.82, 4.0, 8.01], [2.46, 0.72, 7.88], [2.45, 5.59, 8.1], [2.46, 8.48, 9.11], [0.82, 1.16, 9.49], [0.82, 4.18, 10.11], [0.82, 9.05, 10.48], [2.46, 5.62, 10.48], [2.46, 2.37, 10.95], [0.82, 6.92, 11.12], [2.46, 9.59, 11.76], [2.46, 4.69, 12.47], [0.82, 2.03, 13.05], [2.46, 7.31, 13.22], [2.46, 0.69, 13.69], [0.82, 4.12, 13.75], [0.82, 9.04, 14.11], [0.82, 6.11, 14.73], [2.46, 3.72, 15.21], [2.46, 0.79, 15.83], [2.46, 5.71, 16.2], [0.82, 9.14, 16.25], [0.82, 2.51, 16.73], [2.46, 7.8, 16.9], [0.82, 5.13, 17.48], [0.82, 0.22, 18.23], [2.46, 2.88, 18.81], [0.82, 7.43, 18.97], [0.82, 4.23, 19.45], [2.46, 0.8, 19.51], [2.46, 5.71, 19.87], [2.46, 8.64, 20.49], [0.82, 1.19, 20.97], [0.82, 4.12, 21.59], [0.82, 9.03, 21.96], [2.46, 5.6, 22.01], [2.46, 2.4, 22.49], [0.82, 6.95, 22.66], [2.46, 9.61, 23.24], [2.46, 4.7, 23.95], [0.82, 2.02, 24.57], [2.44, 7.35, 24.72], [2.43, 0.66, 25.24], [0.82, 4.14, 25.2], [0.81, 9.05, 25.75], [0.83, 6.12, 26.19], [2.45, 3.74, 26.63], [2.45, 0.75, 27.43], [2.53, 5.69, 27.66], [0.79, 9.17, 28.04], [0.78, 2.62, 28.14], [2.45, 7.7, 28.42], [0.85, 5.01, 28.74], [4.09, 9.71, 6.9], [5.73, 2.83, 7.5], [4.09, 7.48, 7.64], [4.09, 4.0, 8.01], [5.73, 0.72, 7.88], [5.73, 5.59, 8.1], [5.73, 8.48, 9.11], [4.09, 1.16, 9.49], [4.09, 4.18, 10.11], [4.09, 9.05, 10.48], [5.73, 5.62, 10.48], [5.73, 2.37, 10.95], [4.09, 6.92, 11.12], [5.73, 9.59, 11.76], [5.73, 4.69, 12.47], [4.09, 2.03, 13.05], [5.73, 7.31, 13.22], [5.73, 0.69, 13.69], [4.09, 4.12, 13.75], [4.09, 9.04, 14.11], [4.09, 6.11, 14.73], [5.73, 3.72, 15.21], [5.73, 0.79, 15.83], [5.73, 5.71, 16.2], [4.09, 9.14, 16.25], [4.09, 2.51, 16.73], [5.73, 7.8, 16.9], [4.09, 5.13, 17.48], [4.09, 0.22, 18.23], [5.73, 2.88, 18.81], [4.09, 7.43, 18.97], [4.09, 4.23, 19.45], [5.73, 0.8, 19.51], [5.73, 5.71, 19.87], [5.73, 8.64, 20.49], [4.09, 1.19, 20.97], [4.09, 4.12, 21.59], [4.09, 9.03, 21.96], [5.73, 5.6, 22.01], [5.73, 2.4, 22.49], [4.09, 6.95, 22.66], [5.73, 9.61, 23.24], [5.73, 4.7, 23.94], [4.09, 2.01, 24.61], [5.74, 7.36, 24.71], [5.74, 0.66, 25.24], [4.1, 4.13, 25.18], [4.08, 9.04, 25.67], [4.1, 6.12, 26.21], [5.74, 3.75, 26.6], [5.7, 0.79, 27.4], [5.75, 5.79, 27.62], [4.05, 9.1, 27.83], [4.09, 2.5, 27.95], [5.68, 7.81, 28.4], [4.24, 4.84, 28.81], [4.91, 3.9, 41.09], [0.55, 3.09, 39.93], [4.91, 3.91, 38.53], [0.54, 3.09, 37.16], [4.91, 3.91, 35.85], [0.53, 3.09, 34.51], [4.88, 3.91, 33.15], [0.5, 3.1, 31.75], [4.83, 3.93, 30.56], [4.91, 8.82, 41.09], [0.55, 8.0, 39.93], [4.91, 8.82, 38.53], [0.54, 8.0, 37.16], [4.91, 8.82, 35.85], [0.55, 8.0, 34.51], [4.94, 8.82, 33.11], [0.57, 7.97, 31.77], [4.96, 8.79, 30.48], [0.54, 5.54, 41.09], [2.73, 4.72, 39.93], [0.54, 5.55, 38.53], [2.73, 4.73, 37.16], [0.54, 5.55, 35.85], [2.72, 4.73, 34.52], [0.53, 5.52, 33.17], [2.7, 4.73, 31.82], [0.54, 5.61, 30.6], [0.54, 0.62, 41.09], [2.73, 9.64, 39.93], [0.54, 0.63, 38.53], [2.73, 9.64, 37.16], [0.54, 0.63, 35.85], [2.74, 9.63, 34.49], [0.56, 0.62, 33.2], [2.75, 9.61, 31.74], [0.58, 0.6, 30.57], [2.73, 7.18, 41.09], [4.91, 6.36, 39.93], [2.73, 7.19, 38.53], [4.91, 6.36, 37.16], [2.73, 7.18, 35.85], [4.9, 6.37, 34.52], [2.74, 7.19, 33.13], [4.91, 6.38, 31.8], [2.76, 7.22, 30.52], [2.73, 2.26, 41.09], [4.91, 1.45, 39.93], [2.73, 2.27, 38.53], [4.91, 1.45, 37.16], [2.73, 2.27, 35.85], [4.91, 1.44, 34.49], [2.72, 2.28, 33.22], [4.93, 1.45, 31.71], [2.68, 2.19, 30.66]], "largest_force_eV_per_A": 0.077}, "run_times": ["structure search with the learned potential PET-MAD and D3 (166 atoms): 255 s on 16 vCPUs (Intel Xeon).", "r²SCAN+rVV10 potentials and edges of a bulk crystal in our DFT code (28 atoms): 10 s on 16 vCPUs (AMD EPYC).", "HSE06 band edges of a bulk crystal in our DFT code (28 atoms): 8 s on 60 vCPUs (AMD EPYC).", "r²SCAN+rVV10 relaxation of a slab in our DFT code, 3 runs (54 to 166 atoms): 108 to 998 s each on 16 vCPUs (Intel Xeon).", "r²SCAN+rVV10 single point of a slab in our DFT code (166 atoms): 271 s on 60 vCPUs (AMD EPYC).", "r²SCAN+rVV10 single point of a slab in our DFT code, 2 runs (54 to 112 atoms): 107 to 284 s each on 16 vCPUs (Intel Xeon)."]}